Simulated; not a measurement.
{"material": "amorphous Ge₃₄Si₁₄Sb₉Se₄₃", "family": "chalcogenide glasses", "design": {"Ge": 34, "As": 0, "Sb": 9, "Si": 14, "Ga": 0, "chalcogens": {"Se": 100}}, "nominal_atomic_percent": {"Ge": 34, "Si": 14, "Sb": 9, "Se": 43.0}, "method": "One small cell of this glass, which a learned potential quenched from the melt. r²SCAN-D3 in the DFT code relaxed the atoms without spin, in a cell whose volume the potential had set, and HSE06 was run on the result. A gap lies between a cell's highest filled and lowest empty levels at Γ. The gap without tail states leaves about four orbitals per hundred atoms out of each band. The formation energy is from the elements' crystals, with no correction. The quench is many orders of magnitude faster than any real melt's, and the glass has no hydrogen or pores, so a deposited film may be denser or lighter. This composition may crystallise or unmix when it is really melted. In tests r²SCAN-D3 lowered the potential's resting cells by 20 to 75 meV/atom, so the potential's structures are approximate.", "check_against_measurements": "None of these values has been checked against measurements.", "atoms_in_the_cell": {"Ge": 27, "Sb": 6, "Se": 34, "Si": 11}, "shows_crystalline_order": false, "formation_energy_ev_per_atom": -0.131, "r2scan_gap_ev": 0.814, "r2scan_gap_without_tail_states_ev": 1.6, "hse06_gap_ev": 1.048, "hse06_gap_without_tail_states_ev": 1.985, "relaxation": {"converged": true, "steps": 10, "energy_change_ev": -2.666, "largest_force_left_ev_per_angstrom": 0.043}, "structure_from_the_learned_potential": {"cubic_cell_side_angstrom": 13.018, "positions_angstrom": {"Ge": [[8.169, 6.433, 11.558], [0.329, 10.47, 11.845], [1.295, 8.473, 10.753], [5.677, 6.074, 6.972], [10.894, 5.457, 2.975], [3.649, 2.534, 12.181], [7.296, 2.659, 9.133], [7.764, 12.03, 10.978], [12.735, 8.536, 4.747], [6.225, 8.749, 9.637], [7.093, 3.545, 4.249], [1.408, 5.497, 4.061], [9.984, 11.781, 4.125], [11.641, 6.51, 12.506], [9.539, 9.845, 0.101], [11.628, 11.537, 2.315], [8.425, 8.129, 3.776], [3.775, 11.347, 10.162], [9.982, 4.592, 11.17], [12.868, 1.513, 6.279], [9.542, 10.267, 10.69], [6.766, 11.926, 2.052], [10.855, 7.966, 3.217], [8.628, 12.126, 0.42], [3.669, 4.282, 3.837], [5.808, 10.571, 11.233], [10.67, 0.954, 10.518]], "Sb": [[11.969, 9.225, 0.94], [8.102, 7.764, 0.979], [11.837, 11.296, 9.85], [4.633, 0.216, 8.439], [2.576, 9.523, 8.53], [8.773, 8.034, 9.497]], "Se": [[0.679, 5.324, 0.239], [5.44, 1.07, 0.138], [10.829, 0.366, 0.754], [12.888, 2.397, 2.507], [1.697, 0.935, 12.016], [12.24, 2.896, 10.836], [0.574, 3.831, 7.512], [5.681, 4.322, 2.221], [3.155, 7.406, 11.805], [10.883, 11.025, 6.233], [3.548, 11.161, 5.397], [0.496, 12.225, 3.629], [1.449, 0.311, 7.815], [10.771, 4.667, 5.256], [3.156, 11.012, 1.069], [10.753, 1.408, 7.874], [3.625, 5.965, 8.407], [10.027, 4.883, 8.707], [12.689, 7.417, 6.895], [5.568, 8.281, 1.303], [4.632, 7.539, 5.24], [1.593, 7.8, 3.466], [6.044, 5.35, 11.203], [4.728, 2.426, 9.779], [5.051, 3.766, 5.82], [6.504, 1.006, 3.652], [9.415, 3.82, 1.818], [8.586, 2.49, 11.326], [7.354, 0.118, 8.745], [7.823, 10.629, 3.932], [6.358, 9.915, 7.485], [3.069, 2.068, 3.003], [9.926, 1.175, 4.431], [12.493, 7.048, 10.253]], "Si": [[12.98, 10.84, 5.376], [5.169, 2.046, 2.159], [0.026, 4.671, 2.281], [4.699, 6.912, 10.15], [12.851, 5.369, 5.909], [4.369, 9.357, 6.581], [11.642, 3.329, 8.68], [5.339, 10.432, 0.599], [10.633, 1.994, 2.426], [1.753, 11.288, 6.839], [2.348, 11.8, 12.062]]}}, "structure_relaxed_by_dft": {"cubic_cell_side_angstrom": 13.018, "positions_angstrom": {"Ge": [[8.228, 6.429, 11.518], [0.254, 10.698, 11.787], [1.264, 8.629, 10.797], [5.508, 6.089, 7.278], [11.094, 5.458, 2.859], [3.646, 2.598, 12.332], [7.125, 2.98, 9.597], [7.914, 11.912, 10.875], [12.792, 8.357, 4.646], [6.233, 8.747, 9.689], [6.926, 4.261, 4.38], [1.383, 5.362, 3.965], [9.985, 11.57, 3.92], [11.832, 6.225, 12.403], [9.531, 9.872, 12.907], [11.668, 11.366, 2.067], [8.37, 7.961, 3.671], [3.889, 11.524, 10.183], [9.925, 4.55, 11.311], [12.908, 1.432, 6.164], [9.635, 10.141, 10.458], [6.623, 12.141, 2.025], [10.839, 7.943, 3.13], [8.509, 12.149, 0.317], [3.524, 4.128, 4.145], [5.875, 10.597, 11.234], [10.707, 0.514, 10.036]], "Sb": [[11.89, 8.898, 0.706], [8.077, 7.863, 0.856], [11.948, 11.089, 9.501], [4.767, 0.344, 8.45], [2.618, 9.656, 8.647], [8.68, 7.933, 9.35]], "Se": [[0.866, 5.054, 0.068], [5.552, 1.308, 0.391], [10.688, 0.359, 0.619], [12.91, 2.272, 2.501], [1.767, 1.024, 12.382], [12.314, 2.39, 10.629], [0.543, 3.726, 7.506], [5.181, 4.656, 2.398], [3.214, 7.762, 11.921], [10.829, 11.006, 6.124], [3.465, 11.037, 5.387], [0.523, 11.976, 3.523], [1.378, 0.24, 7.824], [10.831, 4.605, 5.141], [3.194, 10.972, 0.964], [10.714, 1.364, 7.572], [3.438, 6.019, 8.668], [10.07, 4.837, 8.784], [12.843, 7.321, 6.822], [5.605, 8.384, 1.408], [4.535, 7.493, 5.448], [1.675, 7.628, 3.367], [6.009, 5.485, 11.344], [4.513, 2.495, 9.95], [4.945, 3.929, 6.097], [6.927, 1.85, 3.788], [9.542, 3.956, 1.739], [8.377, 2.723, 11.705], [7.392, 0.373, 9.007], [7.846, 10.429, 3.784], [6.283, 10.048, 7.601], [3.166, 1.91, 3.342], [10.045, 0.983, 4.289], [12.607, 7.023, 10.198]], "Si": [[12.933, 10.666, 5.297], [5.235, 2.271, 2.401], [0.145, 4.502, 2.122], [4.615, 7.008, 10.29], [12.876, 5.258, 5.881], [4.352, 9.354, 6.666], [11.562, 3.185, 8.686], [5.414, 10.515, 0.569], [10.652, 1.992, 2.339], [1.639, 11.237, 6.818], [2.363, 11.91, 12.015]]}}, "run_times": ["a learned potential's quench at 0.5 K/ps in LAMMPS, 4 melts to a run, 4 runs (400 atoms): 6,610 to 6,831 s each on 4 vCPUs (AMD EPYC).", "a learned potential's quench of 6 small cells in LAMMPS (80 atoms): 292 s on 4 vCPUs (AMD EPYC).", "r²SCAN-D3 relaxation, 6 runs (78 to 81 atoms): 135 to 252 s each on 16 vCPUs (AMD EPYC, Intel Xeon).", "r²SCAN-D3 single point, 6 runs (78 to 81 atoms): 8 to 34 s each on 16 vCPUs (AMD EPYC, Intel Xeon).", "HSE06 single point, 6 runs (78 to 81 atoms): 31 to 122 s each on 16 vCPUs (AMD EPYC, Intel Xeon)."]}